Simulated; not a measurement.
{"formula": "Ba9SrTi10O30", "space_group": "P4", "property": "the electronic and static permittivities, Born charges and optical vibrations at Γ", "method": {"name": "the dielectric response, starting from the crystal as relaxed in r²SCANh", "program": "our DFT code", "run_in": "r²SCANh", "by_quantity": ["birefringence: r²SCANh, of the electrons alone, at long wavelengths; in size", "refractive index: r²SCANh, of the electrons alone, at long wavelengths"], "in_general": "Perturbation theory gives the electronic permittivity and, except in most magnets, the Born charges. Where it can't take the ground state's functional, another stands in. Harmonic vibrations give the ions' part. Against measurements, r²SCAN's electronic permittivity was typically 5% off (HSE06's 2%), at worst 31% high or 66% low, and the top frequency 3%. Across 120 crystals, r²SCAN's static permittivity was typically 4% off below 20, and 21% above. Our DFT code gives the electrons' response and force constants. A repeat uses VASP. Our own scripts take slopes where runs give only forces or Berry phases, impose symmetry and sum rules, find the modes, and apply Gonze and Lee's formulas.", "caveats": ["Our DFT code calculated the response to a field and the vibrations at Γ by perturbation theory in r²SCANh, for the relaxed crystal. The force constants come from a coarser k-mesh than usual, and are corrected by the change that r²SCAN shows between the two. The field's k-mesh was a little too coarse. So the response is corrected by two thirds of the change that r²SCAN shows from that mesh to a converged one, since HSE06's electronic permittivity changed by about that share in our tests.", "But for a few atoms, the crystal's cell is nearly 10 copies of a smaller one. The smaller cell's bands and phonon branches are folded into this one's zone, so a gap may be direct, or a state or mode lie at Γ, only by that folding.", "The real crystal has Ba and Sr at random. This is an ordered model of it, in a supercell of ten formula units."]}, "notes": ["But for a few atoms, the crystal's cell is nearly 10 copies of a smaller one. The smaller cell's bands and phonon branches are folded into this one's zone, so a gap may be direct, or a state or mode lie at Γ, only by that folding."], "caution": "Some of these results are doubtful; see the notes after them.", "values": {"electronic_permittivity": 5.12, "static_permittivity": null, "refractive_index": 2.262, "birefringence": 0.12, "lowest_optical_vibration_at_Γ_in_cm⁻¹": -120, "highest_vibration_at_Γ_without_the_longitudinal_shift_in_cm⁻¹": 796, "highest_vibration_at_Γ_with_the_longitudinal_shift_in_cm⁻¹": 796}, "structure": {"cell": {"a": 8.843, "c": 8.168}, "sites": [["Ba", "1a", 0, 0, 0], ["Ba", "4d", 0.1995, 0.4008, -0.0005], ["Ba", "4d", 0.1997, 0.4005, 0.5], ["Sr", "1a", 0, 0, 0.4921], ["Ti", "1b", 0.5, 0.5, 0.2411], ["Ti", "1b", 0.5, 0.5, 0.7404], ["Ti", "4d", 0.0998, 0.7013, 0.2424], ["Ti", "4d", 0.0992, 0.7023, 0.7391], ["O", "1b", 0.5, 0.5, 0.0184], ["O", "1b", 0.5, 0.5, 0.5182], ["O", "2c", 0, 0.5, 0.2616], ["O", "2c", 0, 0.5, 0.7578], ["O", "4d", 0.0986, 0.1975, 0.2641], ["O", "4d", 0.0991, 0.1988, 0.7592], ["O", "4d", 0.0995, 0.7012, 0.0197], ["O", "4d", 0.0988, 0.7052, 0.5173], ["O", "4d", 0.3003, 0.6011, 0.2607], ["O", "4d", 0.3, 0.6011, 0.7594]], "relaxed_in": "r²SCANh", "starting_structure": "a guess, made by putting Sr on some of the Ba sites of a supercell of BaTiO3"}, "notes_on_the_results": {"notes": ["Our DFT code calculated the response to a field and the vibrations at Γ by perturbation theory in r²SCANh, for the relaxed crystal. The force constants come from a coarser k-mesh than usual, and are corrected by the change that r²SCAN shows between the two. The field's k-mesh was a little too coarse. So the response is corrected by two thirds of the change that r²SCAN shows from that mesh to a converged one, since HSE06's electronic permittivity changed by about that share in our tests. Uncorrected, its mean is 5.08.", "Electronic permittivity ε∞, with the ions held: 5.29 in the plane of a and b and 4.76 along c, with a mean of 5.12. Well below the gap and above the vibrations, the mean gives a refractive index of 2.262, and the birefringence is 0.120, with the lower index for a field along c.", "Born charges in e, as means over directions, with their range over an element's sites: Ba +2.74 to +2.75, Sr +2.56, Ti +6.22 to +6.25, O −3.12 to −2.74.", "The static permittivity is too unsure to count as a result. A vibration at Γ is imaginary, at 120i cm⁻¹, so in r²SCANh the crystal would distort, unless zero-point motion or heat holds it. The ions' response holds only at a minimum. From the electrons and the real vibrations alone, the static permittivity would be 8.33 in the plane of a and b and 21.5 along c, with a mean of 12.7.", "Optical vibrations at Γ, without the longitudinal shift, run from 120i to 796 cm⁻¹, and number 147. Other imaginary ones lie at 97i cm⁻¹. The lowest one's kinetic energy is 54% O and 45% Ti, and the highest one's 91% O. With the field that a long polar wave brings, the polar vibrations reach 792 cm⁻¹ at most, so the highest frequency is still the 796 of one that isn't polar.", "By site, the lowest vibration's kinetic energy is 19% Ti4, 17% Ti3 and 11% O10."], "on_the_method": {"caveats": ["The static permittivity is too unsure to count as a result. A vibration at Γ is imaginary, at 120i cm⁻¹, so in r²SCANh the crystal would distort, unless zero-point motion or heat holds it.", "Other imaginary ones lie at 97i cm⁻¹."]}}, "run_times": {"this_calculation": ["Our DFT code, r²SCANh DFPT Γ-point phonons with their ground state (50 atoms, 8 k-points): 3.9 h on 32 vCPUs (Intel Xeon).", "Our DFT code, r²SCAN DFPT Γ-point phonons with their ground state, 2 runs (50 atoms): 32 min (8 k-points) and 2.6 h (36 k-points) on 16 vCPUs (AMD EPYC).", "Our DFT code, r²SCANh single point (50 atoms, 8 k-points): 2.8 min on 16 vCPUs (AMD EPYC).", "Our DFT code, r²SCANh DFPT permittivity and Born charges with their ground state (50 atoms, 8 k-points): 17 min on 32 vCPUs (Intel Xeon).", "Our DFT code, r²SCAN DFPT permittivity and Born charges with their ground state, 2 runs (50 atoms): 3.8 min (8 k-points) and 22 min (36 k-points, 4×4×4 k-mesh for the field's response in a reduced basis) on 16 vCPUs (Intel Xeon).", "Together these used 192 vCPU-hours."]}}